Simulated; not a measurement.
{"series": "Diffusion of Br along grain boundaries of Rh (fcc)", "what_changes": "the boundary", "about": "These values are gathered from the members' own records, and the series may have further members that aren't given here. A pair of members is compared in the methods that have both. The methods disagree on it if two put it in opposite orders, each by more than any stated margin, and it's otherwise too close to tell if one is within that margin. Signs are counted likewise. A percentage is null where the mean size is within the margin. Agreement between methods doesn't show that they're right.", "quantities": [{"quantity": "activation energy in the easiest direction, in eV", "methods_and_checks": ["r²SCAN forms and saddles in the DFT code, from a learned potential's search, with the other methods as single points on those structures, scaled to their own lattices. They're at 0 K, with one defect in a small periodic cell. Each activation energy counts from the lowest state in its own cell, so a boundary that binds the mover can have a higher one than the crystal and still carry more. H, B, C, N and O were made to travel only as interstitials. This sort missed its lab check, of activation energies in metals. Differences between guests in one metal were off by 0.41 eV, or 148% of their measured size. Differences between metals' self-diffusion were off by 0.50 eV, or 54% of their measured size. Most guests' measurements are of the triple product, which includes segregation, and were compared with the route's top over the guest in the perfect crystal. The median of three of our higher-energy boundaries stood for a polycrystal. Each was taken in its easiest direction, though a real polycrystal needs the harder ones too."], "members": [{"member": "Σ11 (113)[1-10] symmetric tilt boundary", "r²SCAN": 2.21, "PBEsol": 2.46, "RPBE": 2.05}, {"member": "Σ5 (210)[001] symmetric tilt boundary", "r²SCAN": 1.33, "PBEsol": 1.42, "RPBE": 1.26}, {"member": "Σ5 (310)[001] symmetric tilt boundary", "r²SCAN": 1.64, "PBEsol": 1.72, "RPBE": 1.49}], "agreement": {"margin": 0.05, "all methods": {"on_each_member's_sign": {"agree": 3, "disagree": 0}, "on_each_pair's_order": {"agree": 3, "disagree": 0}}, "PBEsol against r²SCAN": {"on_each_member's_sign": {"agree": 3, "disagree": 0}, "on_each_pair's_order": {"agree": 3, "disagree": 0}, "mean_difference": 0.14, "mean_absolute_difference_as_percent_of_the_mean_size": 8.1, "mean_absolute_difference_in_changes_between_members_as_percent_of_their_mean_size": 19.3}, "RPBE against r²SCAN": {"on_each_member's_sign": {"agree": 3, "disagree": 0}, "on_each_pair's_order": {"agree": 3, "disagree": 0}, "mean_difference": -0.127, "mean_absolute_difference_as_percent_of_the_mean_size": 7.3, "mean_absolute_difference_in_changes_between_members_as_percent_of_their_mean_size": 10.2}}}, {"quantity": "segregation energy of the lowest state, in eV (negative where it's bound)", "methods_and_checks": ["r²SCAN forms and saddles in the DFT code, from a learned potential's search, with the other methods as single points on those structures, scaled to their own lattices. They're at 0 K, with one defect in a small periodic cell. Each activation energy counts from the lowest state in its own cell, so a boundary that binds the mover can have a higher one than the crystal and still carry more. H, B, C, N and O were made to travel only as interstitials. This sort missed its lab check, of activation energies in metals. Differences between guests in one metal were off by 0.41 eV, or 148% of their measured size. Differences between metals' self-diffusion were off by 0.50 eV, or 54% of their measured size. Most guests' measurements are of the triple product, which includes segregation, and were compared with the route's top over the guest in the perfect crystal. The median of three of our higher-energy boundaries stood for a polycrystal. Each was taken in its easiest direction, though a real polycrystal needs the harder ones too."], "members": [{"member": "Σ11 (113)[1-10] symmetric tilt boundary", "r²SCAN": -0.74, "PBEsol": -0.71, "RPBE": -0.66}, {"member": "Σ5 (210)[001] symmetric tilt boundary", "r²SCAN": -1.49, "PBEsol": -1.48, "RPBE": -1.33}, {"member": "Σ5 (310)[001] symmetric tilt boundary", "r²SCAN": -1.57, "PBEsol": -1.45, "RPBE": -1.38}], "agreement": {"margin": 0.05, "all methods": {"on_each_member's_sign": {"agree": 3, "disagree": 0}, "on_each_pair's_order": {"agree": 2, "disagree": 0, "too_close_to_tell": 1}}, "PBEsol against r²SCAN": {"on_each_member's_sign": {"agree": 3, "disagree": 0}, "on_each_pair's_order": {"agree": 2, "disagree": 0, "too_close_to_tell": 1}, "mean_difference": 0.0533, "mean_absolute_difference_as_percent_of_the_mean_size": 4.2, "mean_absolute_difference_in_changes_between_members_as_percent_of_their_mean_size": 13.3}, "RPBE against r²SCAN": {"on_each_member's_sign": {"agree": 3, "disagree": 0}, "on_each_pair's_order": {"agree": 2, "disagree": 0, "too_close_to_tell": 1}, "mean_difference": 0.143, "mean_absolute_difference_as_percent_of_the_mean_size": 11.3, "mean_absolute_difference_in_changes_between_members_as_percent_of_their_mean_size": 13.3}}}, {"quantity": "activation energy in the easiest direction less the perfect crystal's, in eV", "methods_and_checks": ["r²SCAN forms and saddles in the DFT code, from a learned potential's search, with the other methods as single points on those structures, scaled to their own lattices. They're at 0 K, with one defect in a small periodic cell. Each activation energy counts from the lowest state in its own cell, so a boundary that binds the mover can have a higher one than the crystal and still carry more. H, B, C, N and O were made to travel only as interstitials. This sort missed its lab check, of activation energies in metals. Differences between guests in one metal were off by 0.41 eV, or 148% of their measured size. Differences between metals' self-diffusion were off by 0.50 eV, or 54% of their measured size. Most guests' measurements are of the triple product, which includes segregation, and were compared with the route's top over the guest in the perfect crystal. The median of three of our higher-energy boundaries stood for a polycrystal. Each was taken in its easiest direction, though a real polycrystal needs the harder ones too."], "members": [{"member": "Σ11 (113)[1-10] symmetric tilt boundary", "r²SCAN": -0.68, "PBEsol": -0.86, "RPBE": -0.67}, {"member": "Σ5 (210)[001] symmetric tilt boundary", "r²SCAN": -1.55, "PBEsol": -1.91, "RPBE": -1.46}, {"member": "Σ5 (310)[001] symmetric tilt boundary", "r²SCAN": -1.24, "PBEsol": -1.6, "RPBE": -1.23}], "agreement": {"margin": 0.05, "all methods": {"on_each_member's_sign": {"agree": 3, "disagree": 0}, "on_each_pair's_order": {"agree": 3, "disagree": 0}}, "PBEsol against r²SCAN": {"on_each_member's_sign": {"agree": 3, "disagree": 0}, "on_each_pair's_order": {"agree": 3, "disagree": 0}, "mean_difference": -0.3, "mean_absolute_difference_as_percent_of_the_mean_size": 25.9, "mean_absolute_difference_in_changes_between_members_as_percent_of_their_mean_size": 20.7}, "RPBE against r²SCAN": {"on_each_member's_sign": {"agree": 3, "disagree": 0}, "on_each_pair's_order": {"agree": 3, "disagree": 0}, "mean_difference": 0.0367, "mean_absolute_difference_as_percent_of_the_mean_size": 3.2, "mean_absolute_difference_in_changes_between_members_as_percent_of_their_mean_size": 9.2}}}, {"quantity": "activation energy of that mover's dilute flux in the easiest direction less the perfect crystal's, in eV (with the segregation energy counted)", "methods_and_checks": ["r²SCAN forms and saddles in the DFT code, from a learned potential's search, with the other methods as single points on those structures, scaled to their own lattices. They're at 0 K, with one defect in a small periodic cell. Each activation energy counts from the lowest state in its own cell, so a boundary that binds the mover can have a higher one than the crystal and still carry more. H, B, C, N and O were made to travel only as interstitials. This sort missed its lab check, of activation energies in metals. Differences between guests in one metal were off by 0.41 eV, or 148% of their measured size. Differences between metals' self-diffusion were off by 0.50 eV, or 54% of their measured size. Most guests' measurements are of the triple product, which includes segregation, and were compared with the route's top over the guest in the perfect crystal. The median of three of our higher-energy boundaries stood for a polycrystal. Each was taken in its easiest direction, though a real polycrystal needs the harder ones too."], "members": [{"member": "Σ11 (113)[1-10] symmetric tilt boundary", "r²SCAN": -1.42, "PBEsol": -1.58, "RPBE": -1.33}, {"member": "Σ5 (210)[001] symmetric tilt boundary", "r²SCAN": -3.05, "PBEsol": -3.38, "RPBE": -2.8}, {"member": "Σ5 (310)[001] symmetric tilt boundary", "r²SCAN": -2.82, "PBEsol": -3.05, "RPBE": -2.6}], "agreement": {"margin": 0.05, "all methods": {"on_each_member's_sign": {"agree": 3, "disagree": 0}, "on_each_pair's_order": {"agree": 3, "disagree": 0}}, "PBEsol against r²SCAN": {"on_each_member's_sign": {"agree": 3, "disagree": 0}, "on_each_pair's_order": {"agree": 3, "disagree": 0}, "mean_difference": -0.24, "mean_absolute_difference_as_percent_of_the_mean_size": 9.9, "mean_absolute_difference_in_changes_between_members_as_percent_of_their_mean_size": 10.4}, "RPBE against r²SCAN": {"on_each_member's_sign": {"agree": 3, "disagree": 0}, "on_each_pair's_order": {"agree": 3, "disagree": 0}, "mean_difference": 0.187, "mean_absolute_difference_as_percent_of_the_mean_size": 7.7, "mean_absolute_difference_in_changes_between_members_as_percent_of_their_mean_size": 9.8}}}]}